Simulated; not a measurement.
{"material": "Pm-3m Na₃OCl(100) on Pm-3m SrTiO₃(100)", "family": "junctions of semiconductors and insulators", "design": {"substrate": "SrTiO3", "film": "Na3OCl", "fit": 1}, "method": "One abrupt interface between two stoichiometric slabs in vacuum, at 0 K, with the film strained to the substrate. Indices are on the axes of each space group's standard setting. Each crystal was relaxed beforehand in r²SCAN+rVV10 in VASP. The learned potential PET-MAD ranked its faces and endings, and with D3 chose the arrangement, and but for magnetic metals and some other magnets set the film's thinning and inner displacements and each slab's far face, which DFT holds as they are. r²SCAN+rVV10 in our DFT code (PAW, 480 eV, dipole correction) relaxed up to 6 Å on each side of the interface, and the same atoms of each slab alone, for up to three pairs of endings. The values are those of the pair with the highest work of separation less the cost of its two cuts, which is the potential's less what the bare slabs gain in DFT. Band edges are those of the unstrained bulk crystals in HSE06, plus any spin–orbit shift from r²SCAN in VASP, lined up by the atoms' potentials in each slab's middle, and followed to the interface along any field there.", "check_against_measurements": {"summary": "The valence offsets were compared with published measurements on 103 pairs, whatever face was measured, and the conduction offsets on 40, many of them derived from measured gaps. They were 0.91 and 0.93 eV off (root mean square). Half of the valence offsets were within 0.38 eV, but 19 missed by over 1 eV, and the worst by 3.9 eV. Sorted afterwards, those with a face that is said to be made neutral by a partly filled plane, or with a warning of a field, did no better than predicting no change, and those with a gap of over 6 eV were about 1.2 eV off. The work and the dipole are unchecked. About a fifth of the library was added after this comparison: most of its magnets, ordered alloys and semimetals, every crystal of over 24 atoms, and those with Pr, Nd or a noble gas.", "properties": {"valence offset": {"bar": "missed, with a mean error in a change of 0.92 eV, against a bar of 0.35 and 1.76 for predicting no change", "least_change_taken_as_resolved": "0.95 eV"}, "conduction offset": {"bar": "missed, with a mean error in a change of 0.70 eV, against a bar of 0.35 and 1.42 for predicting no change", "least_change_taken_as_resolved": "0.95 eV"}}}, "warnings": ["Nothing tests how far the two crystals would react in time, or whether this interface could be grown. Other faces, endings or oxygen contents can give very different values."], "caution": "Some of these results are doubtful; see the notes after them.", "substrate": {"formula": "SrTiO3", "space_group": "Pm-3m", "lattice_lengths_A": [3.902, 3.902, 3.902], "face": "(100)", "cells_in_the_ending": 1, "outer_planes_before_relaxing": "TiO₂, SrO at 2.0 Å", "on_the_relaxed_bare_face": "each element's outermost atom lies at a depth of 0.0 Å for O, 0.1 Å for Ti and 1.8 Å for Sr", "hse06_gap_eV": 3.34, "r2scan_rvv10_gap_without_spin_orbit_coupling_eV": 2.27, "spin_orbit_coupling_included": true, "bare_ionisation_energy_eV": 7.17, "bare_electron_affinity_eV": 3.83}, "film": {"formula": "Na3OCl", "space_group": "Pm-3m", "lattice_lengths_A": [4.433, 4.433, 4.433], "face": "(100)", "cells_in_the_ending": 1, "outer_planes_before_relaxing": "Na₂O, NaCl at 2.2 Å", "on_the_relaxed_bare_face": "each element's outermost atom lies at a depth of 0.0 Å for Na, 0.1 Å for O and 2.3 Å for Cl", "note": "The lattice lengths are the unstrained crystal's, and the bare levels the strained film's.", "hse06_gap_eV": 3.66, "r2scan_rvv10_gap_without_spin_orbit_coupling_eV": 2.75, "spin_orbit_coupling_included": false, "bare_ionisation_energy_eV": 5.04, "bare_electron_affinity_eV": 1.38}, "fit": "4 cells of Na₃OCl(100) on 5 of SrTiO₃(100), with [001] along [012], in 76.1 Å² and 225 atoms; the film is strained by −1.6% and −1.6% in the plane and +0.8% along its normal", "values": {"valence_offset_eV": -0.49, "conduction_offset_eV": -0.16, "work_of_separation_J_per_m2": 1.86, "shortest_distance_across_A": 1.86, "interface_dipole_eV": -2.62, "alignment": "staggered (type II), with the lower conduction edge in Na₃OCl and the higher valence edge in SrTiO₃"}, "standard_errors": {}, "definitions": {"valence_offset_eV": "The film's valence edge less the substrate's.", "conduction_offset_eV": "The film's conduction edge less the substrate's.", "work_of_separation_J_per_m2": "The energy to part the interface into two relaxed slabs, with the film still strained.", "shortest_distance_across_A": "The shortest distance between an atom of the substrate and one of the film.", "interface_dipole_eV": "How far joining raises the film's levels against the substrate's, from where a common vacuum level puts them."}, "search": ["the learned potential PET-MAD, with D3's dispersion, relaxed 32 placings of 4 pairs of endings, and has a work of separation of 2.00 J/m² for this one", "SrTiO₃ ends, before relaxing and in one cell of its face, in TiO₂, SrO at 2.0 Å", "Na₃OCl ends, before relaxing and in one cell of its face, in Na₂O, NaCl at 2.2 Å"], "other_endings": ["in the same DFT with SrTiO₃ ending in SrO, TiO₂ at 2.0 Å, which ranks 1.08 J/m² behind: valence offset −0.36 eV, conduction offset −0.03 eV, dipole +0.09 eV and work of separation 0.79 J/m², with a bare ionisation energy of 4.59 eV for SrTiO₃ and Na–O nearest across (its joined cell's furthest atom, of Na, moved 0.87 Å)", "in the same DFT with Na₃OCl ending in NaCl, Na₂O at 2.2 Å, which ranks 1.36 J/m² behind: valence offset +1.85 eV, conduction offset +2.17 eV, dipole −0.68 eV and work of separation 0.51 J/m², with a bare ionisation energy of 4.64 eV for Na₃OCl and Na–O nearest across (its joined cell's furthest atom, of Na, moved 0.91 Å)"], "bonding": "shortest distance across 1.86 Å (O–Ti, the film's atom first); contacts within 1.17 times their covalent radii and 0.7 Å of both atoms' shortest: O–Ti 5.3 per nm² at 1.86–1.99 Å, Na–O 28.9 per nm² at 2.22–2.57 Å", "structure": {"cell_A": [[3.902, 7.804, 0.0], [-7.804, 3.902, 0.0], [0.0, 0.0, 53.76]], "symbols": "Sr O Ti O O Sr O Ti O O Sr O Ti O O Sr O Ti O O Sr O Ti O O Sr O Ti O O Sr O Ti O O Sr O Ti O O Sr O Ti O O Sr O Ti O O Sr O Ti O O Sr O Ti O O Sr O Ti O O Sr O Ti O O Sr O Ti O O Sr O Ti O O Sr O Ti O O Sr O Ti O O Sr O Ti O O Sr O Ti O O Sr O Ti O O Sr O Ti O O Sr O Ti O O Sr O Ti O O Sr O Ti O O Na Cl Na Na O Na Cl Na Na O Na Cl Na Na O Na Cl Na Na O Na Cl Na Na O Na Cl Na Na O Na Cl Na Na O Na Cl Na Na O Na Cl Na Na O Na Cl Na Na O Na Cl Na Na O Na Cl Na Na O Na Cl Na Na O Na Cl Na Na O Na Cl Na Na O Na Cl Na Na O Na Cl Na Na O Na Cl Na Na O Na Cl Na Na O Na Cl Na Na O", "substrate_atoms": 125, "positions_from_the_learned_potential_A": [[-3.9, 3.9, 7.3], [-1.95, 5.85, 7.09], [-1.95, 5.85, 8.99], [-3.9, 5.85, 9.04], [-1.95, 3.9, 9.04], [-3.9, 3.9, 11.05], [-1.95, 5.85, 11.01], [-1.95, 5.85, 12.94], [-3.9, 5.85, 12.94], [-1.95, 3.9, 12.94], [-3.9, 3.9, 14.89], [-1.95, 5.85, 14.89], [-1.95, 5.85, 16.84], [-3.9, 5.85, 16.84], [-1.95, 3.9, 16.84], [-3.9, 3.9, 18.79], [-1.95, 5.85, 18.79], [-1.98, 5.86, 20.64], [-3.89, 5.85, 20.68], [-1.94, 3.9, 20.67], [-3.98, 3.86, 22.67], [-1.96, 5.77, 22.56], [-1.94, 5.83, 24.29], [-3.83, 5.79, 24.6], [-1.91, 3.95, 24.57], [-3.9, 7.81, 7.3], [-1.95, 9.75, 7.09], [-1.95, 9.76, 8.99], [-3.9, 9.75, 9.04], [-1.95, 7.8, 9.04], [-3.9, 7.8, 11.05], [-1.95, 9.75, 11.01], [-1.95, 9.76, 12.94], [-3.9, 9.76, 12.94], [-1.95, 7.8, 12.94], [-3.9, 7.8, 14.89], [-1.95, 9.76, 14.89], [-1.95, 9.76, 16.84], [-3.9, 9.76, 16.84], [-1.95, 7.8, 16.84], [-3.9, 7.8, 18.79], [-1.95, 9.76, 18.79], [-1.98, 9.76, 20.77], [-3.9, 9.75, 20.75], [-1.95, 7.8, 20.75], [-3.97, 7.86, 22.67], [-2.01, 9.78, 22.77], [-1.99, 9.73, 24.8], [-4.0, 9.79, 24.87], [-1.99, 7.72, 24.48], [-7.8, 3.9, 7.3], [-5.86, 5.85, 7.09], [-5.85, 5.85, 8.99], [-0.0, 1.95, 9.04], [-5.85, 3.9, 9.04], [-7.8, 3.9, 11.05], [-5.85, 5.85, 11.01], [-5.85, 5.85, 12.94], [0.0, 1.95, 12.94], [-5.85, 3.9, 12.94], [0.0, 0.0, 14.89], [-5.85, 5.85, 14.89], [-5.85, 5.85, 16.84], [0.0, 1.95, 16.84], [-5.85, 3.9, 16.84], [0.0, 0.0, 18.79], [-5.85, 5.85, 18.79], [-5.85, 5.85, 20.8], [0.01, 1.94, 20.78], [-5.84, 3.89, 20.75], [-0.01, 0.02, 22.72], [-5.75, 5.83, 22.71], [-5.8, 5.88, 24.88], [0.11, 1.96, 24.55], [-5.86, 3.78, 24.84], [0.0, 3.9, 7.3], [1.95, 5.85, 7.09], [1.95, 5.85, 8.99], [-0.0, 5.85, 9.04], [-5.85, 7.8, 9.04], [0.0, 3.9, 11.05], [1.95, 5.85, 11.01], [1.95, 5.85, 12.94], [0.0, 5.85, 12.94], [1.95, 3.9, 12.94], [0.0, 3.9, 14.89], [1.95, 5.85, 14.89], [1.95, 5.85, 16.84], [0.0, 5.85, 16.84], [1.95, 3.9, 16.84], [0.0, 3.9, 18.79], [1.95, 5.85, 18.79], [1.92, 5.88, 20.79], [0.01, 5.86, 20.73], [-5.85, 7.8, 20.77], [0.07, 3.84, 22.68], [1.97, 5.84, 22.75], [1.9, 5.94, 24.82], [-0.06, 5.84, 24.57], [-5.81, 7.81, 24.86], [0.0, 7.81, 7.3], [-1.95, 1.95, 7.09], [-1.95, 1.95, 8.99], [-0.0, 9.75, 9.04], [1.95, 7.8, 9.04], [0.0, 7.8, 11.05], [-1.95, 1.95, 11.01], [-1.95, 1.95, 12.94], [-3.9, 1.95, 12.94], [1.95, 7.8, 12.94], [0.0, 7.8, 14.89], [-1.95, 1.95, 14.89], [-1.95, 1.95, 16.84], [-3.9, 1.95, 16.84], [1.95, 7.8, 16.84], [0.0, 7.8, 18.79], [-1.95, 1.95, 18.79], [-1.96, 1.98, 20.78], [-0.01, 9.74, 20.77], [1.96, 7.8, 20.77], [0.05, 7.88, 22.66], [-1.98, 2.01, 22.69], [-1.93, 2.01, 24.77], [-0.0, 9.75, 24.81], [1.96, 7.89, 24.6], [-2.79, 8.79, 46.67], [-5.72, 7.81, 46.57], [-4.73, 9.77, 44.46], [-3.77, 6.84, 44.46], [-2.79, 8.79, 44.47], [-2.79, 8.78, 42.24], [-5.72, 7.82, 42.24], [-4.74, 9.76, 40.02], [-3.76, 6.84, 40.02], [-2.79, 8.79, 40.02], [-2.79, 8.79, 37.78], [-5.71, 7.81, 37.78], [-4.74, 9.76, 35.55], [-3.76, 6.84, 35.55], [-2.79, 8.79, 35.55], [-2.79, 8.79, 33.31], [-5.71, 7.81, 33.31], [-4.74, 9.76, 31.08], [-3.76, 6.84, 31.08], [-2.79, 8.79, 31.08], [-2.26, 8.55, 28.87], [-5.62, 7.88, 29.22], [-4.37, 9.52, 27.35], [-3.75, 7.58, 25.91], [-2.17, 9.22, 26.71], [-4.74, 4.89, 46.67], [-7.67, 3.91, 46.57], [-6.69, 5.87, 44.46], [-5.72, 2.94, 44.46], [-4.74, 4.89, 44.47], [-4.74, 4.88, 42.24], [-7.67, 3.91, 42.24], [-6.69, 5.86, 40.02], [-5.71, 2.94, 40.02], [-4.74, 4.89, 40.02], [-4.74, 4.89, 37.78], [-7.67, 3.91, 37.78], [-6.69, 5.86, 35.55], [-5.71, 2.94, 35.55], [-4.74, 4.89, 35.55], [-4.74, 4.89, 33.31], [-7.67, 3.91, 33.31], [-6.69, 5.86, 31.08], [-5.71, 2.94, 31.08], [-4.74, 4.89, 31.08], [-4.73, 5.47, 28.84], [-3.87, 11.69, 28.99], [-0.05, 0.27, 25.98], [-5.65, 3.42, 27.4], [-5.54, 5.6, 26.69], [1.11, 6.84, 46.67], [-1.82, 5.86, 46.57], [-0.83, 7.82, 44.46], [0.13, 4.89, 44.46], [1.12, 6.84, 44.47], [1.11, 6.83, 42.24], [-1.81, 5.87, 42.24], [-0.84, 7.81, 40.02], [0.14, 4.89, 40.02], [1.11, 6.84, 40.02], [1.11, 6.84, 37.78], [-1.81, 5.86, 37.78], [-0.84, 7.81, 35.55], [0.14, 4.89, 35.55], [1.11, 6.84, 35.55], [1.11, 6.84, 33.31], [-1.81, 5.86, 33.31], [-0.84, 7.81, 31.08], [0.14, 4.89, 31.08], [1.11, 6.84, 31.08], [0.83, 6.17, 28.86], [-1.88, 5.78, 28.87], [-0.24, 7.71, 25.91], [-0.01, 3.93, 26.0], [1.5, 6.28, 26.7], [-0.84, 2.94, 46.67], [-3.77, 1.96, 46.57], [-2.78, 3.92, 44.46], [-1.82, 0.99, 44.46], [-0.83, 2.94, 44.47], [-0.84, 2.93, 42.24], [-3.76, 1.96, 42.24], [-2.79, 3.91, 40.02], [-1.81, 0.99, 40.02], [-0.84, 2.94, 40.02], [-0.84, 2.94, 37.78], [-3.76, 1.96, 37.78], [-2.79, 3.91, 35.55], [-1.81, 0.99, 35.55], [-0.84, 2.94, 35.55], [-0.84, 2.94, 33.31], [-3.76, 1.96, 33.31], [-2.79, 3.91, 31.08], [-1.81, 0.99, 31.08], [-0.84, 2.94, 31.08], [-0.97, 2.9, 28.77], [-3.81, 2.11, 29.18], [-3.66, 3.96, 25.94], [1.6, 8.37, 27.63], [-1.61, 2.26, 26.59]], "relaxed_positions_A": [[-3.9, 3.9, 7.3], [-1.95, 5.85, 7.09], [-1.95, 5.85, 8.99], [-3.9, 5.85, 9.04], [-1.95, 3.9, 9.04], [-3.9, 3.9, 11.05], [-1.95, 5.85, 11.01], [-1.95, 5.85, 12.94], [-3.9, 5.85, 12.94], [-1.95, 3.9, 12.94], [-3.9, 3.9, 14.89], [-1.95, 5.85, 14.89], [-1.95, 5.85, 16.84], [-3.9, 5.85, 16.84], [-1.95, 3.9, 16.84], [-3.9, 3.9, 18.79], [-1.95, 5.85, 18.79], [-1.96, 5.85, 20.64], [-3.89, 5.85, 20.7], [-1.94, 3.9, 20.68], [-3.97, 3.85, 22.67], [-1.95, 5.79, 22.56], [-1.94, 5.83, 24.3], [-3.83, 5.78, 24.6], [-1.91, 3.95, 24.56], [-3.9, 7.81, 7.3], [-1.95, 9.75, 7.09], [-1.95, 9.76, 8.99], [-3.9, 9.75, 9.04], [-1.95, 7.8, 9.04], [-3.9, 7.8, 11.05], [-1.95, 9.75, 11.01], [-1.95, 9.76, 12.94], [-3.9, 9.76, 12.94], [-1.95, 7.8, 12.94], [-3.9, 7.8, 14.89], [-1.95, 9.76, 14.89], [-1.95, 9.76, 16.84], [-3.9, 9.76, 16.84], [-1.95, 7.8, 16.84], [-3.9, 7.8, 18.79], [-1.95, 9.76, 18.79], [-1.97, 9.76, 20.76], [-3.91, 9.75, 20.75], [-1.96, 7.8, 20.75], [-3.97, 7.86, 22.67], [-2.02, 9.77, 22.77], [-2.0, 9.72, 24.79], [-4.0, 9.79, 24.86], [-1.99, 7.72, 24.49], [-7.8, 3.9, 7.3], [-5.86, 5.85, 7.09], [-5.85, 5.85, 8.99], [-0.0, 1.95, 9.04], [-5.85, 3.9, 9.04], [-7.8, 3.9, 11.05], [-5.85, 5.85, 11.01], [-5.85, 5.85, 12.94], [0.0, 1.95, 12.94], [-5.85, 3.9, 12.94], [0.0, 0.0, 14.89], [-5.85, 5.85, 14.89], [-5.85, 5.85, 16.84], [0.0, 1.95, 16.84], [-5.85, 3.9, 16.84], [0.0, 0.0, 18.79], [-5.85, 5.85, 18.79], [-5.84, 5.85, 20.79], [0.01, 1.94, 20.78], [-5.85, 3.89, 20.75], [0.0, 0.02, 22.72], [-5.76, 5.82, 22.71], [-5.81, 5.87, 24.87], [0.1, 1.96, 24.55], [-5.86, 3.79, 24.85], [0.0, 3.9, 7.3], [1.95, 5.85, 7.09], [1.95, 5.85, 8.99], [-0.0, 5.85, 9.04], [-5.85, 7.8, 9.04], [0.0, 3.9, 11.05], [1.95, 5.85, 11.01], [1.95, 5.85, 12.94], [0.0, 5.85, 12.94], [1.95, 3.9, 12.94], [0.0, 3.9, 14.89], [1.95, 5.85, 14.89], [1.95, 5.85, 16.84], [0.0, 5.85, 16.84], [1.95, 3.9, 16.84], [0.0, 3.9, 18.79], [1.95, 5.85, 18.79], [1.94, 5.87, 20.78], [0.0, 5.86, 20.72], [-5.85, 7.8, 20.77], [0.08, 3.84, 22.69], [1.95, 5.84, 22.75], [1.89, 5.94, 24.81], [-0.06, 5.84, 24.59], [-5.81, 7.81, 24.84], [0.0, 7.81, 7.3], [-1.95, 1.95, 7.09], [-1.95, 1.95, 8.99], [-0.0, 9.75, 9.04], [1.95, 7.8, 9.04], [0.0, 7.8, 11.05], [-1.95, 1.95, 11.01], [-1.95, 1.95, 12.94], [-3.9, 1.95, 12.94], [1.95, 7.8, 12.94], [0.0, 7.8, 14.89], [-1.95, 1.95, 14.89], [-1.95, 1.95, 16.84], [-3.9, 1.95, 16.84], [1.95, 7.8, 16.84], [0.0, 7.8, 18.79], [-1.95, 1.95, 18.79], [-1.94, 1.98, 20.78], [-0.02, 9.75, 20.78], [1.95, 7.8, 20.77], [0.05, 7.87, 22.65], [-1.98, 2.01, 22.69], [-1.93, 2.0, 24.75], [-0.01, 9.75, 24.79], [1.95, 7.88, 24.6], [-2.78, 8.79, 46.71], [-5.71, 7.81, 46.61], [-4.73, 9.77, 44.5], [-3.76, 6.84, 44.5], [-2.78, 8.79, 44.51], [-2.79, 8.78, 42.28], [-5.71, 7.82, 42.28], [-4.73, 9.76, 40.06], [-3.76, 6.84, 40.06], [-2.78, 8.79, 40.06], [-2.78, 8.79, 37.82], [-5.71, 7.81, 37.82], [-4.73, 9.76, 35.59], [-3.76, 6.84, 35.59], [-2.78, 8.79, 35.59], [-2.78, 8.79, 33.35], [-5.71, 7.81, 33.35], [-4.73, 9.76, 31.12], [-3.76, 6.84, 31.12], [-2.78, 8.79, 31.12], [-2.25, 8.56, 28.89], [-5.63, 7.88, 29.23], [-4.35, 9.52, 27.34], [-3.76, 7.56, 25.93], [-2.17, 9.22, 26.71], [-4.73, 4.89, 46.71], [-7.66, 3.91, 46.61], [-6.68, 5.87, 44.5], [-5.71, 2.94, 44.5], [-4.73, 4.89, 44.51], [-4.74, 4.88, 42.28], [-7.66, 3.91, 42.28], [-6.68, 5.86, 40.06], [-5.71, 2.94, 40.06], [-4.73, 4.89, 40.06], [-4.73, 4.89, 37.82], [-7.66, 3.91, 37.82], [-6.68, 5.86, 35.59], [-5.71, 2.94, 35.59], [-4.73, 4.89, 35.59], [-4.73, 4.89, 33.35], [-7.66, 3.91, 33.35], [-6.68, 5.86, 31.12], [-5.71, 2.94, 31.12], [-4.73, 4.89, 31.12], [-4.73, 5.46, 28.85], [-3.86, 11.7, 29.01], [-0.07, 0.27, 25.97], [-5.68, 3.44, 27.36], [-5.54, 5.62, 26.69], [1.12, 6.84, 46.71], [-1.81, 5.86, 46.61], [-0.83, 7.82, 44.5], [0.14, 4.89, 44.5], [1.12, 6.84, 44.51], [1.11, 6.83, 42.28], [-1.81, 5.87, 42.28], [-0.83, 7.81, 40.06], [0.14, 4.89, 40.06], [1.12, 6.84, 40.06], [1.12, 6.84, 37.82], [-1.81, 5.86, 37.82], [-0.83, 7.81, 35.59], [0.14, 4.89, 35.59], [1.12, 6.84, 35.59], [1.12, 6.84, 33.35], [-1.81, 5.86, 33.35], [-0.83, 7.81, 31.12], [0.14, 4.89, 31.12], [1.12, 6.84, 31.12], [0.85, 6.18, 28.87], [-1.86, 5.79, 28.83], [-0.25, 7.73, 25.92], [0.0, 3.91, 26.01], [1.53, 6.29, 26.7], [-0.83, 2.94, 46.71], [-3.76, 1.96, 46.61], [-2.78, 3.92, 44.5], [-1.81, 0.99, 44.5], [-0.83, 2.94, 44.51], [-0.84, 2.93, 42.28], [-3.76, 1.96, 42.28], [-2.78, 3.91, 40.06], [-1.81, 0.99, 40.06], [-0.83, 2.94, 40.06], [-0.83, 2.94, 37.82], [-3.76, 1.96, 37.82], [-2.78, 3.91, 35.59], [-1.81, 0.99, 35.59], [-0.83, 2.94, 35.59], [-0.83, 2.94, 33.35], [-3.76, 1.96, 33.35], [-2.78, 3.91, 31.12], [-1.81, 0.99, 31.12], [-0.83, 2.94, 31.12], [-0.97, 2.9, 28.78], [-3.8, 2.1, 29.2], [-3.65, 3.95, 25.94], [1.61, 8.37, 27.63], [-1.62, 2.26, 26.58]], "largest_force_eV_per_A": 0.011}, "notes_on_the_results": {"warnings": ["The joined cell has rearranged, moving an atom of Na in Na₃OCl by 2.2 Å, and another search could end elsewhere.", "The crystals have begun to react or mix, and the values include that. These atoms have lost at least half of their shortest bonds to their own crystal, and are bonded to the other: 2 Na of Na₃OCl (from O to O)."]}, "run_times": ["structure search with the learned potential PET-MAD and D3 (225 atoms): 628 s on 16 vCPUs (AMD EPYC).", "r²SCAN+rVV10 potentials and edges of a bulk crystal in our DFT code, 2 runs (5 atoms): 4 s each on 16 vCPUs (AMD EPYC).", "HSE06 band edges of a bulk crystal in our DFT code, 2 runs (5 atoms): 5 to 7 s each on 16 vCPUs (AMD EPYC, Intel Xeon).", "r²SCAN+rVV10 relaxation of a slab in our DFT code, 7 runs (100 to 225 atoms): 54 to 960 s each on 16 vCPUs (AMD EPYC, Intel Xeon).", "r²SCAN+rVV10 single point of a slab in our DFT code, 3 runs (225 atoms): 521 to 755 s each on 60 vCPUs (Intel Xeon).", "r²SCAN+rVV10 single point of a slab in our DFT code, 4 runs (100 to 125 atoms): 66 to 123 s each on 16 vCPUs (AMD EPYC)."]}